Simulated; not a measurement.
{"property": "nucleation of a metal on a surface: a small cluster, flat against heaped", "metal": "Sb", "atoms": 4, "substrate": "α-cristobalite SiO₂(101) with 4.9 F per nm²", "series": ["Sb clusters on α-cristobalite SiO₂(101) with 4.9 F per nm², by the number of atoms", "Clusters of 4 atoms on α-cristobalite SiO₂(101) with 4.9 F per nm², by the metal", "Clusters of 4 Sb atoms, by the substrate"], "slab": "The slab was cut from the bulk crystal, with two sheets of tetrahedra. Its lowest layers are held at the bulk's places, and their cut bonds are capped with H. Its top was annealed with the learned potential PET-MAD-S 1.6, and r²SCAN+rVV10 then chose among several forms. Its cell has 104 atoms.", "method": "Plane-wave PAW DFT, with a dipole correction, a 2×2 k-mesh and 0.03 eV of Gaussian smearing, from which the energies are extrapolated to none. r²SCAN+rVV10 (cutoff 570 eV) chose the structures. PBEsol (510 eV) and rev-vdW-DF2 (510 eV) relaxed those again wherever they give a value, with no wider search. All are on r²SCAN+rVV10's lattice. HSE06+D3(BJ) (510 eV) gives single points on r²SCAN+rVV10's structures. In the DFT code each final energy had a search for lower electronic states with collinear spins, which doesn't try every magnetic order. There is no spin–orbit, zero-point or thermal term, and no vibrations were calculated. The free atom is in each method's lowest state, which needn't be the real atom's.", "search": "The learned potentials PET-MAD-S v1.6.0 and PET-OMat-S v1.0.0 (with D3) and a third one relaxed 450 random, grown and altered starts, and any that split or came within 4.3 Å of its periodic image was dropped. r²SCAN+rVV10 at 450 eV on a 1×1 k-mesh shifted off Γ began to relax 16 of their low structures, and went on with 9, of which 5 had the full settings. A potential also chose some of the relaxations' steps, but every structure here ends on DFT's own forces (at most 0.06 eV/Å, or 0.08 in the other relaxed methods).", "definitions": "A cluster is heaped if an atom sits on top of others, or stands over 1.2 Å above one and clearly further from the slab, so an upright one counts. Any other is called flat, and can be tilted, puckered or even three-dimensional. Either may be a saddle. One under which a bond of the slab has parted counts apart, as reacted. Reactions, alloying and defects weren't searched for. But for their difference, the energies are of the lower of flat and heaped, and a positive binding is a gain.", "known_errors": "This method missed our own marks against measurements. In r²SCAN+rVV10, dimers' binding on metals had a median error of 47% (0.09 eV; always guessing the measured median gives 34%), too strong in 6 of 14, with the right sign in 10 of 11 changes over 0.1 eV. Lone atoms' binding, nearly all on metals, had a median error of 26% (0.53 eV; always guessing the measured median gives 15%), too strong in 21 of 26, with the right sign in 48 of 62 changes over 0.1 eV. Whether the flat cluster of six is the lower gave the observed wetting in 50 of 59 pairs, and wrongly said 'wets' in 9 and 'does not wet' in 0, while guessing that metals alone are wetted gets 50. No nitride, silica or passivated face was among these. A search of twice the effort from another seed, on 25 random pairs of this sort, ended over 0.1 eV lower for 8 of 129 structures and as much higher for 1 (by at most 1.2 eV, or 11% of that one's binding against free atoms). It found 6 forms that the first hadn't, and missed 3. With a denser mesh (and a metal one layer thicker) or a wider sheet, the binding per atom of 12 clusters of four against free atoms moved by at most 0.09 eV (2%). Heaped less flat moved by at most 0.11 eV (10% of its mean size), but for one case whose new search missed the lowest heap, by 2.0 eV.", "note": "Its flat form's atoms differ in height by 1.3 Å, so that form isn't a level layer.", "energies_eV": {"heaped less flat, for the whole cluster (positive if flat is lower)": {"r²SCAN+rVV10": -1.66, "PBEsol": -1.98, "rev-vdW-DF2": -1.75, "HSE06+D3(BJ)": -1.67}, "binding per atom, against lone adatoms": {"r²SCAN+rVV10": 2.19, "PBEsol": 2.61, "rev-vdW-DF2": 2.34, "HSE06+D3(BJ)": 2.18}, "binding of the last atom, against a lone adatom": {"r²SCAN+rVV10": 3.71, "PBEsol": 4.34, "rev-vdW-DF2": 3.84}, "binding per atom, against free atoms": {"r²SCAN+rVV10": 2.36, "PBEsol": 2.64, "rev-vdW-DF2": 2.5, "HSE06+D3(BJ)": 2.42}, "binding against two clusters, of 2 and 2 atoms": {"r²SCAN+rVV10": 3.26, "PBEsol": 3.45, "rev-vdW-DF2": 2.89, "HSE06+D3(BJ)": 3.3}}, "agreement_on_the_sign": {"heaped less flat, for the whole cluster (positive if flat is lower)": "all 4 methods agree", "binding per atom, against lone adatoms": "all 4 methods agree"}, "structures_in_r²SCAN+rVV10": {"surface_cell_ang": [[12.86, 0.0], [-2.05, 12.69]], "flat": {"shape": "planar", "raised_atoms": 0, "distances_between_neighbours_ang": [2.77, 2.77, 2.77, 2.77], "each_atom's_nearest_in_the_slab_ang": ["F 3.46", "F 3.69", "F 3.52", "F 3.67"], "heights_over_the_clean_slab's_highest_atom_but_H_ang": [1.86, 1.92, 3.2, 1.86], "largest_move_of_a_slab_atom_but_H_ang": 0.09, "bader_charge_e": 0.1, "atoms'_Hirshfeld_moments_muB": [0.6, -0.6, 0.6, -0.6], "moment_of_the_cell_muB": 0.0, "highest_filled_and_lowest_empty_level_on_the_mesh_from_the_vacuum_eV": [-5.13, -3.81], "binding_within_the_cluster_lifted_off_and_frozen_eV": 7.32, "binding_of_that_frozen_cluster_to_the_slab_eV": 0.46, "distance_to_its_periodic_image_ang": 10.1, "atoms_from_its_middle_ang": ["Sb 1.24 1.44 -0.35", "Sb -1.52 1.15 -0.29", "Sb -1.07 -1.27 0.99", "Sb 1.35 -1.32 -0.35"], "nearest_slab_atoms_ang": ["F 3.58 0.43 -2.68", "F -2.05 -2.23 -2.25", "F -0.25 3.64 -2.69", "O -0.53 -0.65 -3.62", "O 0.60 1.70 -4.20", "F 3.38 4.17 -2.22"]}, "heaped": {"shape": "three-dimensional", "raised_atoms": 1, "distances_between_neighbours_ang": [2.82, 2.82, 2.82, 2.82, 2.83, 2.83], "each_atom's_nearest_in_the_slab_ang": ["F 3.69", "F 3.73", "F 3.60", "F 4.87"], "heights_over_the_clean_slab's_highest_atom_but_H_ang": [1.82, 1.58, 3.2, 4.0], "largest_move_of_a_slab_atom_but_H_ang": 0.08, "bader_charge_e": 0.07, "atoms'_Hirshfeld_moments_muB": [0.0, 0.0, 0.0, 0.0], "moment_of_the_cell_muB": 0.0, "highest_filled_and_lowest_empty_level_on_the_mesh_from_the_vacuum_eV": [-5.72, -2.26], "binding_within_the_cluster_lifted_off_and_frozen_eV": 9.06, "binding_of_that_frozen_cluster_to_the_slab_eV": 0.38, "distance_to_its_periodic_image_ang": 10.1, "atoms_from_its_middle_ang": ["Sb 1.52 0.02 -0.83", "Sb -1.26 0.51 -1.07", "Sb -0.34 -1.60 0.55", "Sb 0.08 1.08 1.35"], "nearest_slab_atoms_ang": ["F -1.00 -3.05 -2.67", "F 0.81 2.81 -3.14", "O 0.51 -1.50 -4.06", "O -3.23 1.70 -4.05", "F 4.52 -0.43 -3.11", "F -4.73 0.16 -2.65", "O 1.63 0.85 -4.64"]}}, "states_in_HSE06+D3(BJ)": {"flat": {"moment_of_the_cell_muB": 0.0, "highest_filled_and_lowest_empty_level_on_the_mesh_from_the_vacuum_eV": [-5.32, -3.64]}, "heaped": {"moment_of_the_cell_muB": 0.0, "highest_filled_and_lowest_empty_level_on_the_mesh_from_the_vacuum_eV": [-5.94, -2.03]}, "clean slab": {"band_edges_from_the_vacuum_on_a_2x2_mesh_through_Gamma_eV": [-10.29, -2.06]}, "D3's_part_of_heaped_less_flat_which_can_jump_with_coordination_eV": 0.16}, "lone_adatom": {"binding_against_the_free_atom_eV": {"r²SCAN+rVV10": 0.17, "PBEsol": 0.03, "rev-vdW-DF2": 0.16, "HSE06+D3(BJ)": 0.25}, "in_r²SCAN+rVV10": {"each_atom's_nearest_in_the_slab_ang": ["F 3.71"], "heights_over_the_clean_slab's_highest_atom_but_H_ang": [1.6], "largest_move_of_a_slab_atom_but_H_ang": 0.03, "bader_charge_e": 0.05, "atoms'_Hirshfeld_moments_muB": [2.8], "moment_of_the_cell_muB": 3.0, "highest_filled_and_lowest_empty_level_on_the_mesh_from_the_vacuum_eV": [-5.95, -3.32]}}, "free_atom's_unpaired_electrons": {"r²SCAN+rVV10": 3.0, "PBEsol": 3.0, "rev-vdW-DF2": 3.0, "HSE06+D3(BJ)": 3.0}, "clean_slab_in_r²SCAN+rVV10": {"band_edges_from_the_vacuum_on_a_2x2_mesh_through_Gamma_eV": [-9.39, -2.32]}, "other_runs": "Those of the lone adatom, the clean slab and the other references are in this pair's record of two atoms, and each smaller cluster's in its own.", "run_times": ["relaxations with a learned potential, and not DFT, 5 runs (108 atoms): 1 to 19 s each on one shared H100.", "search for a cluster's structures on the learned potential PET-MAD-S v1.6.0 (108 atoms): 922 s on 8 vCPUs (AMD EPYC).", "search for a cluster's structures on the learned potential PET-OMat-S v1.0.0 (108 atoms): 530 s on 8 vCPUs (AMD EPYC).", "r²SCAN+rVV10 points of a first look at a cluster, in the DFT code, 9 runs (108 atoms): 87 to 275 s each on 8 vCPUs (AMD EPYC, AMD EPYC 9755, Intel Xeon).", "r²SCAN+rVV10 points of a first look at a cluster (first steps chosen on PET-OMat-S v1.0.0, corrected to them), in the DFT code, 4 runs (108 atoms): 118 to 490 s each on 8 vCPUs (AMD EPYC, AMD EPYC 9755, Intel Xeon).", "r²SCAN+rVV10 points of a first look at a cluster (first steps chosen on PET-MAD-S v1.6.0, corrected to them), in the DFT code, 3 runs (108 atoms): 188 to 488 s each on 8 vCPUs (AMD EPYC, AMD EPYC 9755, Intel Xeon).", "r²SCAN+rVV10 points that relax a cluster, in the DFT code, 6 runs (108 atoms): 33 to 1,766 s each on 8 vCPUs (AMD EPYC, AMD EPYC 9755, Intel Xeon).", "r²SCAN+rVV10 points that relax a cluster (first steps chosen on PET-MAD-S v1.6.0, corrected to them), in the DFT code, 3 runs (108 atoms): 37 to 374 s each on 8 vCPUs (AMD EPYC, AMD EPYC 9755).", "r²SCAN+rVV10 points that relax a cluster, with the search for lower states, in the DFT code, 4 runs (108 atoms): 243 to 2,372 s each on 16 vCPUs (AMD EPYC, AMD EPYC 9755, Intel Xeon).", "r²SCAN+rVV10 points that relax a cluster, with the search for lower states (first steps chosen on PET-MAD-S v1.6.0, corrected to them), in the DFT code (108 atoms): 1,436 s on 16 vCPUs (Intel Xeon).", "PBEsol points that relax a cluster, with the search for lower states, in the DFT code, 2 runs (108 atoms): 113 to 272 s each on 16 vCPUs (AMD EPYC).", "rev-vdW-DF2 points that relax a cluster, with the search for lower states, in the DFT code, 2 runs (108 atoms): 171 to 554 s each on 16 vCPUs (AMD EPYC, Intel Xeon).", "HSE06+D3(BJ) single point of a cluster on its slab, with the search for lower states, in the DFT code, 2 runs (108 atoms): 1,691 to 2,351 s each on 32 vCPUs (AMD EPYC, Intel Xeon).", "r²SCAN+rVV10 single points of a cluster lifted off its slab, with the search for lower states, in the DFT code, 2 runs (4 atoms): 163 to 327 s each on 8 vCPUs (Intel Xeon)."]}